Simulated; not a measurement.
{"material": "amorphous Si₆₀Ta₂₅La₁₅ oxide", "family": "silicate, aluminate and oxynitride glasses", "design": {"Al": 0, "Mg": 0, "Sr": 0, "La": 15, "Y": 0, "Sc": 0, "Ta": 25, "Ti": 0, "nitrogen": 0}, "nominal_atomic_percent": {"Si": 19.67, "Ta": 8.2, "La": 4.92, "O": 67.21}, "method": "One small cell of this glass, which a learned potential quenched from the melt. r²SCAN in the DFT code relaxed the atoms without spin, in a cell whose volume the potential had set, and HSE06 was run on the result. A gap lies between a cell's highest filled and lowest empty levels at Γ, so tail and defect states count. The formation energy is from the elements' crystals and O₂ and N₂ molecules, with no correction. The quench is many orders of magnitude faster than any real melt's, and the glass has no hydrogen or pores, so a deposited film may be denser or lighter. This composition may crystallise or unmix when it is really melted.", "check_against_measurements": "None of these values has been checked against measurements.", "atoms_in_the_cell": {"La": 4, "O": 53, "Si": 16, "Ta": 6}, "shows_crystalline_order": false, "formation_energy_ev_per_atom": -3.031, "r2scan_gap_ev": 4.072, "hse06_gap_ev": 5.216, "relaxation": {"converged": true, "steps": 10, "energy_change_ev": -0.255, "largest_force_left_ev_per_angstrom": 0.061}, "structure_from_the_learned_potential": {"cubic_cell_side_angstrom": 10.675, "positions_angstrom": {"La": [[6.592, 7.761, 6.461], [0.181, 1.613, 0.928], [7.912, 5.099, 9.668], [7.675, 0.145, 2.93]], "O": [[8.018, 3.29, 7.629], [6.137, 5.918, 3.085], [10.452, 8.768, 8.069], [6.46, 6.67, 10.4], [2.679, 3.086, 4.337], [7.574, 8.245, 2.863], [2.698, 9.483, 4.498], [1.815, 4.449, 8.955], [4.524, 3.321, 2.519], [1.524, 6.97, 8.993], [4.963, 3.73, 5.222], [5.207, 8.12, 1.596], [9.246, 0.289, 8.707], [6.493, 10.288, 5.092], [2.863, 5.201, 2.678], [1.387, 5.714, 0.614], [9.912, 7.671, 1.787], [6.541, 3.57, 0.056], [1.841, 2.823, 1.868], [3.378, 10.182, 0.55], [10.602, 3.401, 4.703], [3.082, 3.13, 6.994], [4.123, 0.26, 8.883], [9.489, 5.066, 6.428], [0.874, 0.807, 4.963], [6.569, 0.751, 1.018], [9.542, 1.414, 3.409], [10.594, 6.028, 4.218], [6.863, 2.712, 2.833], [0.538, 2.673, 7.564], [9.522, 2.704, 9.825], [7.761, 8.999, 7.767], [4.652, 8.35, 9.464], [0.699, 8.937, 10.555], [4.114, 1.998, 0.143], [0.009, 9.022, 4.241], [3.88, 6.318, 0.37], [4.634, 10.469, 3.083], [2.544, 7.715, 2.109], [4.144, 1.202, 5.547], [10.076, 5.544, 9.599], [8.401, 7.377, 5.102], [4.533, 9.212, 6.873], [2.339, 9.231, 8.359], [7.503, 4.216, 5.028], [8.835, 8.658, 10.128], [1.559, 10.416, 2.556], [5.234, 8.093, 4.267], [7.068, 5.615, 7.328], [9.554, 10.26, 1.39], [9.306, 1.542, 6.124], [1.339, 4.931, 6.328], [1.714, 1.15, 10.013]], "Si": [[2.876, 3.568, 2.799], [9.911, 8.868, 0.667], [7.971, 4.533, 6.551], [10.228, 1.813, 4.813], [1.069, 8.496, 9.002], [6.083, 7.596, 2.953], [1.699, 3.815, 7.482], [3.681, 2.76, 5.553], [5.086, 7.367, 0.047], [3.25, 0.789, 10.169], [2.656, 6.222, 1.441], [0.979, 5.633, 9.716], [1.217, 10.132, 4.157], [3.946, 9.397, 8.411], [9.026, 9.34, 8.643], [0.026, 4.865, 5.37]], "Ta": [[3.232, 9.478, 2.24], [6.092, 4.127, 3.772], [5.701, 2.365, 1.095], [4.672, 10.133, 5.042], [9.577, 7.578, 3.716], [9.496, 2.052, 8.064]]}}, "structure_relaxed_by_dft": {"cubic_cell_side_angstrom": 10.675, "positions_angstrom": {"La": [[6.611, 7.739, 6.522], [0.176, 1.615, 0.882], [7.952, 5.053, 9.672], [7.728, 0.124, 2.956]], "O": [[8.003, 3.292, 7.626], [6.105, 5.922, 3.09], [10.458, 8.723, 8.072], [6.496, 6.654, 10.396], [2.673, 3.075, 4.353], [7.581, 8.208, 2.905], [2.607, 9.471, 4.432], [1.763, 4.42, 8.938], [4.514, 3.339, 2.554], [1.59, 6.957, 8.987], [4.97, 3.651, 5.258], [5.235, 8.11, 1.609], [9.303, 0.294, 8.659], [6.451, 10.326, 5.112], [2.822, 5.197, 2.709], [1.417, 5.67, 0.598], [9.864, 7.662, 1.779], [6.666, 3.515, 0.159], [1.857, 2.799, 1.873], [3.403, 10.249, 0.63], [10.626, 3.439, 4.601], [3.077, 3.093, 7.016], [4.184, 0.225, 8.942], [9.519, 5.026, 6.415], [0.832, 0.841, 4.884], [6.552, 0.762, 1.126], [9.553, 1.482, 3.295], [10.606, 6.055, 4.209], [6.871, 2.752, 2.887], [0.528, 2.653, 7.475], [9.561, 2.757, 9.732], [7.787, 9.042, 7.727], [4.636, 8.306, 9.496], [0.662, 8.901, 10.555], [4.17, 2.051, 0.095], [10.558, 9.104, 4.197], [3.946, 6.252, 0.422], [4.602, 10.44, 3.128], [2.541, 7.706, 2.058], [4.075, 1.142, 5.552], [10.081, 5.631, 9.622], [8.419, 7.388, 5.131], [4.52, 9.185, 6.916], [2.336, 9.268, 8.421], [7.468, 4.323, 5.054], [8.812, 8.699, 10.105], [1.499, 10.433, 2.494], [5.227, 8.107, 4.289], [7.134, 5.641, 7.377], [9.541, 10.258, 1.384], [9.261, 1.622, 6.01], [1.362, 4.909, 6.296], [1.762, 1.144, 10.0]], "Si": [[2.856, 3.564, 2.809], [9.873, 8.857, 0.662], [7.991, 4.547, 6.573], [10.2, 1.865, 4.722], [1.074, 8.473, 9.019], [6.07, 7.591, 2.979], [1.684, 3.795, 7.464], [3.663, 2.711, 5.567], [5.125, 7.332, 0.075], [3.296, 0.823, 10.182], [2.676, 6.196, 1.439], [0.985, 5.638, 9.704], [1.155, 10.159, 4.098], [3.944, 9.374, 8.454], [9.048, 9.347, 8.621], [0.046, 4.865, 5.344]], "Ta": [[3.183, 9.479, 2.277], [6.071, 4.132, 3.81], [5.709, 2.374, 1.138], [4.671, 10.079, 5.071], [9.552, 7.573, 3.72], [9.491, 2.057, 8.008]]}}, "run_times": ["a learned potential's quench at 7 K/ps in LAMMPS, 4 melts to a run, 4 runs (396 to 400 atoms): 3,525 to 4,287 s each on 4 vCPUs (AMD EPYC, Intel Xeon).", "a learned potential's quench of 6 small cells in LAMMPS (79 atoms): 254 s on 4 vCPUs (AMD EPYC).", "r²SCAN relaxation, 6 runs (76 to 79 atoms): 44 to 79 s each on 16 vCPUs (AMD EPYC, Intel Xeon).", "r²SCAN single point, 6 runs (76 to 79 atoms): 5 to 12 s each on 16 vCPUs (AMD EPYC, Intel Xeon).", "HSE06 single point, 6 runs (76 to 79 atoms): 14 to 29 s each on 16 vCPUs (AMD EPYC, Intel Xeon)."]}